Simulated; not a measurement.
{"series": "Interstitial N at the ⟨100⟩ edge dislocation in bcc elements", "what_changes": "the host", "about": "These values are gathered from the members' own records, and the series may have further members that aren't given here. A pair of members is compared in the methods that have both. The methods disagree on it if two put it in opposite orders, each by more than any stated margin, and it's otherwise too close to tell if one is within that margin. Signs are counted likewise. A percentage is null where the mean size is within the margin. Agreement between methods doesn't show that they're right.", "quantities": [{"quantity": "the binding energy at the best place found, in eV (positive for attraction)", "methods_and_checks": ["Plane-wave PAW DFT, on periodic arrays of dislocations 1 to 4 nm apart. PBEsol relaxed the structures, or RPBE those of Fe, Co and Ni, and the other methods are single points. This kind of calculation narrowly missed its check against measurements. r²SCAN gave 9 of 13 bindings within a factor of 1.5 (median error 18%), while H in Al, N in Fe, O in Ta and Ag in Al were 36 to 70% too weak. Differences between like cases had 13 of 16 signs right, but a median error of 53%, where 50% was allowed. That covers only the hosts Al, Fe, Ni, Cu, Ag, Ta and W."], "members": [{"member": "Mo", "PBEsol": 2.57, "r²SCAN": 2.64, "RPBE": 2.41}, {"member": "Ta", "PBEsol": 0.62, "r²SCAN": 0.52, "RPBE": 0.53}, {"member": "W", "PBEsol": 3.2, "r²SCAN": 3.4, "RPBE": 3.15}], "agreement": {"margin": 0.03, "all methods": {"on_each_member's_sign": {"agree": 3, "disagree": 0}, "on_each_pair's_order": {"agree": 3, "disagree": 0}}, "r²SCAN against PBEsol": {"on_each_member's_sign": {"agree": 3, "disagree": 0}, "on_each_pair's_order": {"agree": 3, "disagree": 0}, "mean_difference": 0.0567, "mean_absolute_difference_as_percent_of_the_mean_size": 5.8, "mean_absolute_difference_in_changes_between_members_as_percent_of_their_mean_size": 11.6}, "RPBE against PBEsol": {"on_each_member's_sign": {"agree": 3, "disagree": 0}, "on_each_pair's_order": {"agree": 3, "disagree": 0}, "mean_difference": -0.1, "mean_absolute_difference_as_percent_of_the_mean_size": 4.7, "mean_absolute_difference_in_changes_between_members_as_percent_of_their_mean_size": 4.3}}}]}